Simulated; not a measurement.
{"formula": "AgTeF5", "space_group": "Pnma", "property": "Bader charges", "method": {"name": "r²SCAN+rVV10, with Bader's analysis of the density", "program": "our DFT code", "known_error": "In our tests on over 100 crystals, our DFT code's and VASP's mean charges of an element differed by 0.01 e in the median, and by about 0.3 e at most, in perchlorates, where our DFT code's match a calculation with all the electrons."}, "notes": ["A Bader charge is not an oxidation state: in a salt it's usually smaller, and in an alloy it also counts how the atoms share the space.", "Our own script averages the atoms' charges, and gives any maximum of the density on a bond between two like atoms of a non-metal or metalloid to those atoms.", "The values leave out spin–orbit coupling.", "The remaining notes are on the crystal's structure and ground state.", "r²SCAN+rVV10 puts Cu's and Ag's filled d levels too high, so such a compound's gap is typically 1 to 2 eV too narrow, and can close.", "With spin–orbit coupling a gap in r²SCAN+rVV10 is usually too narrow, so it needn't be nearer the real one than the gap without."], "caution": "The crystal's structure or ground state is in some doubt; see the notes after the results.", "values": {"mean_charges_e": {"Ag": 0.85, "Te": 2.77, "F": -0.72}, "mean_basin_volumes_Å3": {"Ag": 17.9, "Te": 15.1, "F": 13.2}}, "structure": {"cell": {"a": 16.26, "b": 5.665, "c": 4.32}, "sites": [["Ag", "4c", 0.0608, 0.25, 0.2275], ["Te", "4c", 0.3445, 0.25, 0.3553], ["F", "4c", 0.4329, 0.25, 0.6485], ["F", "8d", 0.0794, 0.4974, 0.6989], ["F", "8d", 0.1933, 0.5111, 0.1561]], "relaxed_in": "r²SCAN+rVV10", "starting_structure": "a guess, made by putting other elements into another crystal's structure, and relaxing or resizing it with learned potentials"}, "ground_state": {"method": "r²SCAN+rVV10", "program": "our DFT code", "energy_above_hull_meV_per_atom": 0, "magnetic_order": "none"}, "notes_on_the_results": {"notes": ["The remaining notes are on the crystal's structure and ground state.", "The ground state's band edges weren't searched for again with spin–orbit coupling, so its gap with that may be too wide."]}, "run_times": {"this_property": ["Our DFT code, r²SCAN+rVV10 single point with Bader charges (28 atoms, 112 k-points): 21 s on 16 vCPUs (AMD EPYC)."]}}